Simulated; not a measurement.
{"formula": "Y2PoO2", "space_group": "I4/mmm", "property": "band gap", "method": {"name": "HSE06, without phonons or spin–orbit coupling, but for the values that name the coupling", "program": "dft", "known_error": "We have no test against measurement on compounds of Po or At, and in our tests on 56 of Tl, Pb or Bi, HSE06 without spin–orbit coupling missed the measured gap by 0.5 eV on average, and was usually too wide."}, "notes": ["The change that spin–orbit coupling makes to the gap is from HSE06 made self-consistent with it.", "In our tests on 16 gaps under 4 eV, HSE06 with the coupling was 0.2 eV narrower than measured on average, and it can be 1 eV narrower in an ionic crystal.", "Coordinates of k are in the reciprocal axes of the conventional cell.", "The remaining notes are on the crystal's structure and ground state.", "Rough estimates, from structures that learned potentials relaxed, put some other structures of this formula higher, and DFT didn't calculate them.", "Nearly all the compounds of Po from which the hull is built are copies of like elements' compounds, so a missing competing phase is likelier than usual."], "values": {"band_gap_eV": 1.22, "gap_type": "indirect", "valence_top_at": "zone-boundary point k = (0.5, 0, 0.5)", "conduction_bottom_at": "zone-boundary point k = (0.5, 0.5, 0)", "least_direct_gap_eV": 2.39, "least_direct_gap_at": "zone-boundary point k = (0, 0, 1)", "band_gap_with_spin_orbit_eV": 1.01, "least_direct_gap_with_spin_orbit_eV": 1.65}, "structure": {"cell": {"a": 3.963, "c": 12.638}, "sites": [["Y", "4e", 0, 0, 0.3341], ["Po", "2a", 0, 0, 0], ["O", "4d", 0, 0.5, 0.25]], "relaxed_in": "r²SCAN", "starting_structure": "a guess, made by putting other elements into another crystal's structure, with its cell estimated from like compounds, by learned potentials and a fit to DFT's volumes"}, "ground_state": {"method": "r²SCAN", "program": "dft", "energy_above_hull_meV_per_atom": 0, "band_gap_eV": 1.07, "band_gap_with_spin_orbit_eV": 0.86, "magnetic_order": "none"}, "run_times": {"this_property": ["HSE06 single point with band energies, 2 runs (5 atoms): 9 s (75 k-points, bands at 3 k-points) and 19 s (147 k-points, bands at 5 k-points) on 16 vCPUs (Intel Xeon).", "HSE06+SOC single point with band energies (5 atoms, 75 k-points, bands at 3 k-points): 99 s on 16 vCPUs (Intel Xeon).", "Together these used 34 vCPU-minutes."]}}